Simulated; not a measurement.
{"material": "P6₃/mmc InSe(0001) on I-42d CuAlSe₂(110)", "family": "junctions of semiconductors and insulators", "design": {"substrate": "CuAlSe2", "film": "InSe", "fit": 1}, "method": "One abrupt interface between two stoichiometric slabs in vacuum, at 0 K, with the film strained to the substrate. Indices are on the axes of each space group's standard setting. Each crystal was relaxed beforehand in r²SCAN+rVV10 in VASP. The learned potential PET-MAD ranked its faces and endings, and with D3 chose the arrangement, and but for magnetic metals and some other magnets set the film's thinning and inner displacements and each slab's far face, which DFT holds as they are. r²SCAN+rVV10 in our DFT code (PAW, 480 eV, dipole correction) relaxed up to 6 Å on each side of the interface, and the same atoms of each slab alone, for up to three pairs of endings. The values are those of the pair with the highest work of separation less the cost of its two cuts, which is the potential's less what the bare slabs gain in DFT. Band edges are those of the unstrained bulk crystals in HSE06, plus any spin–orbit shift from r²SCAN in VASP, lined up by the atoms' potentials in each slab's middle, and followed to the interface along any field there.", "check_against_measurements": {"summary": "The valence offsets were compared with published measurements on 103 pairs, whatever face was measured, and the conduction offsets on 40, many of them derived from measured gaps. They were 0.91 and 0.93 eV off (root mean square). Half of the valence offsets were within 0.38 eV, but 19 missed by over 1 eV, and the worst by 3.9 eV. Sorted afterwards, those with a face that is said to be made neutral by a partly filled plane, or with a warning of a field, did no better than predicting no change, and those with a gap of over 6 eV were about 1.2 eV off. The work and the dipole are unchecked. About a fifth of the library was added after this comparison: most of its magnets, ordered alloys and semimetals, every crystal of over 24 atoms, and those with Pr, Nd or a noble gas.", "properties": {"valence offset": {"bar": "missed, with a mean error in a change of 0.92 eV, against a bar of 0.35 and 1.76 for predicting no change", "least_change_taken_as_resolved": "0.95 eV"}, "conduction offset": {"bar": "missed, with a mean error in a change of 0.70 eV, against a bar of 0.35 and 1.42 for predicting no change", "least_change_taken_as_resolved": "0.95 eV"}}}, "known_limit": "Our DFT code often warns that a k-mesh, which is shifted off Γ, lacks the crystal's symmetry. For 107 bulk crystals with that warning, the HSE06 gaps were within 0.1 eV of VASP's. Its effect on the slabs is untested.", "warnings": ["Nothing tests how far the two crystals would react in time, or whether this interface could be grown. Other faces, endings or oxygen contents can give very different values."], "substrate": {"formula": "CuAlSe2", "space_group": "I-42d", "lattice_lengths_A": [5.575, 5.575, 11.013], "face": "(110)", "cells_in_the_ending": 1, "outer_planes_before_relaxing": "CuAlSe₂, CuAlSe₂ at 2.0 Å", "on_the_relaxed_bare_face": "each element's outermost atom lies at a depth of 0.0 Å for Se, 1.0 Å for Cu and 1.1 Å for Al", "hse06_gap_eV": 2.31, "r2scan_rvv10_gap_without_spin_orbit_coupling_eV": 1.52, "spin_orbit_coupling_included": true, "bare_ionisation_energy_eV": 6.0, "bare_electron_affinity_eV": 3.69}, "film": {"formula": "InSe", "space_group": "P6_3/mmc", "lattice_lengths_A": [4.026, 4.026, 16.911], "face": "(0001)", "cells_in_the_ending": 1, "outer_planes_before_relaxing": "Se, In at 1.3 Å", "on_the_relaxed_bare_face": "each element's outermost atom lies at a depth of 0.0 Å for Se and 1.3 Å for In", "note": "The lattice lengths are the unstrained crystal's, and the bare levels the strained film's.", "hse06_gap_eV": 1.12, "r2scan_rvv10_gap_without_spin_orbit_coupling_eV": 0.81, "spin_orbit_coupling_included": true, "bare_ionisation_energy_eV": 5.62, "bare_electron_affinity_eV": 4.5}, "fit": "10 cells of InSe(0001) on 3 of CuAlSe₂(110), with [1-100] along [1-11], in 130.2 Å² and 264 atoms; the film is strained by −2.7% and −4.6% in the plane and +2.2% along its normal", "values": {"valence_offset_eV": 0.43, "conduction_offset_eV": -0.75, "work_of_separation_J_per_m2": 0.19, "shortest_distance_across_A": 3.46, "interface_dipole_eV": 0.06, "alignment": "straddling (type I), with the lower conduction edge in InSe and the higher valence edge in InSe"}, "standard_errors": {}, "definitions": {"valence_offset_eV": "The film's valence edge less the substrate's.", "conduction_offset_eV": "The film's conduction edge less the substrate's.", "work_of_separation_J_per_m2": "The energy to part the interface into two relaxed slabs, with the film still strained.", "shortest_distance_across_A": "The shortest distance between an atom of the substrate and one of the film.", "interface_dipole_eV": "How far joining raises the film's levels against the substrate's, from where a common vacuum level puts them."}, "search": ["the learned potential PET-MAD, with D3's dispersion, relaxed 32 placings, and has a work of separation of 0.20 J/m² for this one", "CuAlSe₂ ends, before relaxing and in one cell of its face, in CuAlSe₂, CuAlSe₂ at 2.0 Å", "InSe ends, before relaxing and in one cell of its face, in Se, In at 1.3 Å"], "other_endings": [], "bonding": "shortest distance across 3.46 Å (Se–Se, the film's atom first); contacts within 1.17 times their covalent radii and 0.7 Å of both atoms' shortest: none", "structure": {"cell_A": [[6.772, 0.0, 0.0], [0.226, 19.233, 0.0], [0.0, 0.0, 61.44]], "symbols": "Se Cu Al Se Se Cu Al Se Se Cu Al Se Se Cu Al Se Se Cu Al Se Se Cu Al Se Se Cu Al Se Se Cu Al Se Se Cu Al Se Se Cu Al Se Se Cu Al Se Se Cu Al Se Se Cu Al Se Se Cu Al Se Se Cu Al Se Se Cu Al Se Se Cu Al Se Se Cu Al Se Se Cu Al Se Se Cu Al Se Se Cu Al Se Se Cu Al Se Se Cu Al Se Se Cu Al Se Se Cu Al Se Se Cu Al Se Se Cu Al Se Se Cu Al Se Se Cu Al Se Se Cu Al Se Se Cu Al Se Se Cu Al Se Se Cu Al Se Se Cu Al Se Se Cu Al Se Se Cu Al Se Se In In Se Se In In Se Se In In Se Se In In Se Se In In Se Se In In Se Se In In Se Se In In Se Se In In Se Se In In Se Se In In Se Se In In Se Se In In Se Se In In Se Se In In Se Se In In Se Se In In Se Se In In Se Se In In Se Se In In Se Se In In Se Se In In Se Se In In Se Se In In Se Se In In Se Se In In Se Se In In Se Se In In Se Se In In Se Se In In Se", "substrate_atoms": 144, "positions_from_the_learned_potential_A": [[3.43, 2.43, 6.61], [5.29, 3.4, 7.61], [3.07, 0.43, 7.65], [5.69, 5.7, 7.0], [2.34, 5.48, 8.94], [2.54, 2.91, 8.75], [6.95, 19.22, 8.96], [0.11, 2.39, 9.01], [5.7, 5.61, 10.94], [3.62, 19.21, 10.86], [5.72, 3.22, 10.92], [3.46, 2.4, 10.95], [0.03, 2.41, 12.89], [6.77, 0.0, 12.9], [2.3, 3.21, 12.9], [2.32, 5.6, 12.91], [3.41, 2.4, 14.86], [5.68, 3.21, 14.87], [3.39, 0.0, 14.87], [5.71, 5.62, 14.88], [2.33, 5.62, 16.83], [2.3, 3.21, 16.84], [6.77, 0.0, 16.84], [6.8, 2.4, 16.85], [5.7, 5.6, 18.81], [3.39, 0.0, 18.81], [5.68, 3.21, 18.81], [3.42, 2.41, 18.82], [0.03, 2.41, 20.78], [6.77, 0.0, 20.78], [2.3, 3.21, 20.78], [2.32, 5.6, 20.79], [3.41, 2.4, 22.75], [5.68, 3.21, 22.76], [3.39, 0.0, 22.76], [5.71, 5.62, 22.76], [2.37, 5.59, 24.7], [2.31, 3.17, 24.82], [0.03, 0.02, 24.72], [6.8, 2.41, 24.72], [5.78, 5.59, 26.65], [3.83, 18.92, 26.89], [5.65, 3.19, 26.7], [3.45, 2.26, 26.73], [0.03, 2.51, 28.66], [6.42, 0.22, 28.07], [2.0, 3.64, 27.99], [2.34, 5.65, 29.02], [1.25, 8.85, 6.61], [3.1, 9.81, 7.61], [0.89, 6.84, 7.65], [3.5, 12.11, 7.0], [0.16, 11.89, 8.94], [0.36, 9.32, 8.75], [4.54, 6.4, 8.96], [4.7, 8.8, 9.01], [3.52, 12.02, 10.94], [1.21, 6.39, 10.86], [3.53, 9.63, 10.92], [1.27, 8.81, 10.95], [4.62, 8.82, 12.89], [4.59, 6.41, 12.9], [6.88, 9.62, 12.9], [6.91, 12.01, 12.91], [1.23, 8.81, 14.86], [3.5, 9.62, 14.87], [1.2, 6.41, 14.87], [3.53, 12.03, 14.88], [0.15, 12.03, 16.83], [6.88, 9.62, 16.84], [4.59, 6.41, 16.84], [4.61, 8.81, 16.85], [3.52, 12.01, 18.81], [1.2, 6.41, 18.81], [3.5, 9.62, 18.81], [1.24, 8.82, 18.82], [4.62, 8.82, 20.78], [4.59, 6.41, 20.78], [6.88, 9.62, 20.78], [6.91, 12.01, 20.79], [1.23, 8.81, 22.75], [3.5, 9.62, 22.76], [1.2, 6.41, 22.76], [3.53, 12.03, 22.76], [0.18, 12.01, 24.71], [0.12, 9.59, 24.81], [4.62, 6.42, 24.73], [4.61, 8.81, 24.73], [3.6, 11.99, 26.64], [1.43, 6.1, 26.88], [3.45, 9.58, 26.71], [1.26, 8.65, 26.71], [4.59, 8.91, 28.68], [4.23, 6.62, 28.09], [6.58, 10.0, 27.99], [0.19, 12.01, 29.01], [5.84, 15.26, 6.61], [0.92, 16.23, 7.61], [5.48, 13.25, 7.65], [1.32, 18.52, 7.0], [4.75, 18.3, 8.94], [4.95, 15.74, 8.75], [2.36, 12.81, 8.96], [2.52, 15.21, 9.01], [1.33, 18.43, 10.94], [5.8, 12.8, 10.86], [1.35, 16.04, 10.92], [5.86, 15.22, 10.95], [2.44, 15.23, 12.89], [2.41, 12.82, 12.9], [4.7, 16.03, 12.9], [4.73, 18.42, 12.91], [5.82, 15.22, 14.86], [1.32, 16.03, 14.87], [5.79, 12.82, 14.87], [1.35, 18.44, 14.88], [4.74, 18.44, 16.83], [4.7, 16.03, 16.84], [2.41, 12.82, 16.84], [2.43, 15.22, 16.85], [1.34, 18.42, 18.81], [5.79, 12.82, 18.81], [1.32, 16.03, 18.81], [5.83, 15.23, 18.82], [2.44, 15.23, 20.78], [2.41, 12.82, 20.78], [4.7, 16.03, 20.78], [4.73, 18.42, 20.79], [5.82, 15.22, 22.75], [1.32, 16.03, 22.76], [5.79, 12.82, 22.76], [1.35, 18.44, 22.76], [4.77, 18.42, 24.7], [4.72, 16.0, 24.82], [2.44, 12.83, 24.73], [2.43, 15.22, 24.71], [1.42, 18.41, 26.63], [6.01, 12.49, 26.9], [1.26, 16.01, 26.68], [5.84, 15.07, 26.72], [2.41, 15.33, 28.63], [2.06, 13.04, 28.08], [4.39, 16.46, 27.98], [4.77, 18.46, 29.01], [6.18, 9.46, 54.83], [0.53, 7.52, 53.48], [0.54, 7.52, 50.71], [6.19, 9.45, 49.36], [0.55, 7.51, 46.2], [6.2, 9.45, 44.85], [6.19, 9.45, 42.07], [0.54, 7.51, 40.72], [6.19, 9.45, 37.56], [0.54, 7.51, 36.2], [0.53, 7.5, 33.41], [6.21, 9.45, 32.08], [6.14, 5.61, 54.83], [0.49, 3.68, 53.48], [0.5, 3.67, 50.71], [6.15, 5.61, 49.36], [0.5, 3.67, 46.2], [6.15, 5.6, 44.85], [6.15, 5.6, 42.07], [0.5, 3.67, 40.72], [6.15, 5.6, 37.56], [0.49, 3.67, 36.2], [0.47, 3.67, 33.42], [6.14, 5.6, 32.04], [2.78, 7.54, 54.83], [3.9, 5.6, 53.48], [3.91, 5.6, 50.71], [2.79, 7.53, 49.36], [3.91, 5.59, 46.2], [2.79, 7.52, 44.85], [2.79, 7.52, 42.07], [3.91, 5.59, 40.72], [2.78, 7.53, 37.56], [3.9, 5.59, 36.2], [3.91, 5.59, 33.41], [2.79, 7.54, 32.08], [6.09, 1.77, 54.83], [0.67, 19.06, 53.48], [0.68, 19.06, 50.71], [6.1, 1.76, 49.36], [0.68, 19.05, 46.2], [6.11, 1.75, 44.85], [6.1, 1.75, 42.07], [0.68, 19.05, 40.72], [6.1, 1.76, 37.56], [0.67, 19.05, 36.22], [0.66, 19.04, 33.45], [6.07, 1.73, 32.11], [2.73, 3.69, 54.83], [3.85, 1.75, 53.48], [3.86, 1.75, 50.71], [2.74, 3.68, 49.36], [3.86, 1.74, 46.2], [2.74, 3.68, 44.85], [2.74, 3.68, 42.07], [3.86, 1.74, 40.72], [2.74, 3.68, 37.56], [3.86, 1.74, 36.22], [3.83, 1.73, 33.45], [2.73, 3.66, 32.09], [6.27, 17.15, 54.83], [0.62, 15.22, 53.48], [0.63, 15.21, 50.71], [6.29, 17.15, 49.36], [0.64, 15.21, 46.2], [6.29, 17.14, 44.85], [6.28, 17.14, 42.07], [0.63, 15.21, 40.72], [6.28, 17.14, 37.56], [0.63, 15.21, 36.22], [0.63, 15.23, 33.46], [6.29, 17.13, 32.09], [2.91, 19.08, 54.83], [4.03, 17.14, 53.48], [4.04, 17.13, 50.71], [2.92, 19.07, 49.36], [4.04, 17.13, 46.2], [2.92, 19.06, 44.85], [2.92, 19.06, 42.07], [4.04, 17.13, 40.72], [2.92, 19.06, 37.56], [4.04, 17.13, 36.21], [4.04, 17.14, 33.43], [2.89, 19.06, 32.08], [6.23, 13.31, 54.83], [0.58, 11.37, 53.48], [0.59, 11.36, 50.71], [6.24, 13.3, 49.36], [0.59, 11.36, 46.2], [6.24, 13.29, 44.85], [6.24, 13.29, 42.07], [0.59, 11.36, 40.72], [6.24, 13.3, 37.56], [0.59, 11.36, 36.2], [0.61, 11.37, 33.42], [6.23, 13.32, 32.13], [2.87, 15.23, 54.83], [3.99, 13.29, 53.48], [4.0, 13.29, 50.71], [2.88, 15.22, 49.36], [4.0, 13.28, 46.2], [2.88, 15.22, 44.85], [2.88, 15.22, 42.07], [4.0, 13.28, 40.72], [2.87, 15.22, 37.56], [3.99, 13.28, 36.22], [3.99, 13.27, 33.45], [2.88, 15.21, 32.13], [2.82, 11.38, 54.83], [3.94, 9.45, 53.48], [3.95, 9.44, 50.71], [2.83, 11.38, 49.36], [3.95, 9.44, 46.2], [2.83, 11.37, 44.85], [2.83, 11.37, 42.07], [3.95, 9.44, 40.72], [2.83, 11.37, 37.56], [3.95, 9.44, 36.2], [3.95, 9.45, 33.42], [2.84, 11.38, 32.05]], "relaxed_positions_A": [[3.43, 2.43, 6.61], [5.29, 3.4, 7.61], [3.07, 0.43, 7.65], [5.69, 5.7, 7.0], [2.34, 5.48, 8.94], [2.54, 2.91, 8.75], [6.95, 19.22, 8.96], [0.11, 2.39, 9.01], [5.7, 5.61, 10.94], [3.62, 19.21, 10.86], [5.72, 3.22, 10.92], [3.46, 2.4, 10.95], [0.03, 2.41, 12.89], [6.77, 0.0, 12.9], [2.3, 3.21, 12.9], [2.32, 5.6, 12.91], [3.41, 2.4, 14.86], [5.68, 3.21, 14.87], [3.39, 0.0, 14.87], [5.71, 5.62, 14.88], [2.33, 5.62, 16.83], [2.3, 3.21, 16.84], [6.77, 0.0, 16.84], [6.8, 2.4, 16.85], [5.7, 5.6, 18.81], [3.39, 0.0, 18.81], [5.68, 3.21, 18.81], [3.42, 2.41, 18.82], [0.03, 2.41, 20.78], [6.77, 0.0, 20.78], [2.3, 3.21, 20.78], [2.32, 5.6, 20.79], [3.41, 2.4, 22.75], [5.68, 3.21, 22.76], [3.39, 0.0, 22.76], [5.71, 5.62, 22.76], [2.36, 5.59, 24.71], [2.32, 3.17, 24.8], [0.03, 0.02, 24.72], [6.79, 2.41, 24.72], [5.77, 5.59, 26.66], [3.82, 18.94, 26.9], [5.65, 3.19, 26.71], [3.44, 2.26, 26.72], [0.02, 2.51, 28.67], [6.43, 0.21, 28.1], [1.99, 3.65, 27.99], [2.32, 5.66, 29.03], [1.25, 8.85, 6.61], [3.1, 9.81, 7.61], [0.89, 6.84, 7.65], [3.5, 12.11, 7.0], [0.16, 11.89, 8.94], [0.36, 9.32, 8.75], [4.54, 6.4, 8.96], [4.7, 8.8, 9.01], [3.52, 12.02, 10.94], [1.21, 6.39, 10.86], [3.53, 9.63, 10.92], [1.27, 8.81, 10.95], [4.62, 8.82, 12.89], [4.59, 6.41, 12.9], [6.88, 9.62, 12.9], [6.91, 12.01, 12.91], [1.23, 8.81, 14.86], [3.5, 9.62, 14.87], [1.2, 6.41, 14.87], [3.53, 12.03, 14.88], [0.15, 12.03, 16.83], [6.88, 9.62, 16.84], [4.59, 6.41, 16.84], [4.61, 8.81, 16.85], [3.52, 12.01, 18.81], [1.2, 6.41, 18.81], [3.5, 9.62, 18.81], [1.24, 8.82, 18.82], [4.62, 8.82, 20.78], [4.59, 6.41, 20.78], [6.88, 9.62, 20.78], [6.91, 12.01, 20.79], [1.23, 8.81, 22.75], [3.5, 9.62, 22.76], [1.2, 6.41, 22.76], [3.53, 12.03, 22.76], [0.18, 12.01, 24.71], [0.12, 9.58, 24.79], [4.62, 6.42, 24.73], [4.6, 8.82, 24.73], [3.59, 11.99, 26.65], [1.42, 6.11, 26.89], [3.46, 9.58, 26.71], [1.25, 8.65, 26.71], [4.58, 8.91, 28.69], [4.23, 6.61, 28.11], [6.57, 10.01, 28.0], [0.17, 12.03, 29.02], [5.84, 15.26, 6.61], [0.92, 16.23, 7.61], [5.48, 13.25, 7.65], [1.32, 18.52, 7.0], [4.75, 18.3, 8.94], [4.95, 15.74, 8.75], [2.36, 12.81, 8.96], [2.52, 15.21, 9.01], [1.33, 18.43, 10.94], [5.8, 12.8, 10.86], [1.35, 16.04, 10.92], [5.86, 15.22, 10.95], [2.44, 15.23, 12.89], [2.41, 12.82, 12.9], [4.7, 16.03, 12.9], [4.73, 18.42, 12.91], [5.82, 15.22, 14.86], [1.32, 16.03, 14.87], [5.79, 12.82, 14.87], [1.35, 18.44, 14.88], [4.74, 18.44, 16.83], [4.7, 16.03, 16.84], [2.41, 12.82, 16.84], [2.43, 15.22, 16.85], [1.34, 18.42, 18.81], [5.79, 12.82, 18.81], [1.32, 16.03, 18.81], [5.83, 15.23, 18.82], [2.44, 15.23, 20.78], [2.41, 12.82, 20.78], [4.7, 16.03, 20.78], [4.73, 18.42, 20.79], [5.82, 15.22, 22.75], [1.32, 16.03, 22.76], [5.79, 12.82, 22.76], [1.35, 18.44, 22.76], [4.77, 18.42, 24.71], [4.72, 15.99, 24.8], [2.44, 12.83, 24.73], [2.43, 15.23, 24.71], [1.41, 18.41, 26.64], [6.0, 12.51, 26.9], [1.27, 16.01, 26.68], [5.84, 15.07, 26.72], [2.4, 15.33, 28.64], [2.05, 13.03, 28.1], [4.39, 16.47, 27.97], [4.76, 18.47, 29.02], [6.18, 9.46, 54.85], [0.53, 7.52, 53.5], [0.54, 7.52, 50.72], [6.19, 9.45, 49.38], [0.54, 7.51, 46.21], [6.2, 9.45, 44.86], [6.19, 9.45, 42.08], [0.54, 7.51, 40.73], [6.19, 9.45, 37.57], [0.54, 7.51, 36.22], [0.53, 7.5, 33.43], [6.21, 9.45, 32.09], [6.14, 5.61, 54.85], [0.49, 3.68, 53.5], [0.5, 3.67, 50.72], [6.15, 5.6, 49.38], [0.5, 3.67, 46.21], [6.15, 5.6, 44.86], [6.15, 5.6, 42.08], [0.5, 3.67, 40.73], [6.14, 5.6, 37.57], [0.49, 3.67, 36.21], [0.47, 3.67, 33.43], [6.14, 5.6, 32.05], [2.77, 7.54, 54.85], [3.9, 5.6, 53.5], [3.9, 5.59, 50.72], [2.78, 7.53, 49.38], [3.91, 5.59, 46.21], [2.79, 7.52, 44.86], [2.78, 7.52, 42.08], [3.9, 5.59, 40.73], [2.78, 7.52, 37.57], [3.9, 5.59, 36.21], [3.91, 5.59, 33.42], [2.79, 7.54, 32.09], [6.09, 1.77, 54.85], [0.67, 19.06, 53.5], [0.68, 19.06, 50.72], [6.1, 1.76, 49.38], [0.68, 19.05, 46.21], [6.11, 1.75, 44.86], [6.1, 1.75, 42.08], [0.68, 19.05, 40.73], [6.1, 1.75, 37.57], [0.67, 19.05, 36.23], [0.66, 19.04, 33.46], [6.07, 1.73, 32.12], [2.73, 3.69, 54.85], [3.85, 1.75, 53.5], [3.86, 1.75, 50.72], [2.74, 3.68, 49.38], [3.86, 1.74, 46.21], [2.74, 3.68, 44.86], [2.74, 3.68, 42.08], [3.86, 1.74, 40.73], [2.74, 3.68, 37.57], [3.86, 1.74, 36.23], [3.83, 1.73, 33.46], [2.73, 3.65, 32.1], [6.27, 17.15, 54.85], [0.62, 15.22, 53.5], [0.63, 15.21, 50.72], [6.28, 17.14, 49.38], [0.63, 15.21, 46.21], [6.29, 17.14, 44.86], [6.28, 17.14, 42.08], [0.63, 15.21, 40.73], [6.28, 17.14, 37.57], [0.63, 15.21, 36.24], [0.63, 15.23, 33.48], [6.29, 17.13, 32.1], [2.91, 19.08, 54.85], [4.03, 17.14, 53.5], [4.04, 17.13, 50.72], [2.92, 19.07, 49.38], [4.04, 17.13, 46.21], [2.92, 19.06, 44.86], [2.92, 19.06, 42.08], [4.04, 17.13, 40.73], [2.92, 19.06, 37.57], [4.04, 17.13, 36.22], [4.05, 17.14, 33.44], [2.89, 19.06, 32.1], [6.23, 13.31, 54.85], [0.58, 11.37, 53.5], [0.59, 11.36, 50.72], [6.24, 13.3, 49.38], [0.59, 11.36, 46.21], [6.24, 13.29, 44.86], [6.24, 13.29, 42.08], [0.59, 11.36, 40.73], [6.23, 13.29, 37.57], [0.59, 11.36, 36.22], [0.61, 11.37, 33.43], [6.23, 13.32, 32.14], [2.86, 15.23, 54.85], [3.99, 13.29, 53.5], [3.99, 13.29, 50.72], [2.87, 15.22, 49.38], [4.0, 13.28, 46.21], [2.88, 15.22, 44.86], [2.87, 15.22, 42.08], [3.99, 13.28, 40.73], [2.87, 15.22, 37.57], [3.99, 13.28, 36.23], [3.99, 13.27, 33.47], [2.88, 15.21, 32.14], [2.82, 11.38, 54.85], [3.94, 9.45, 53.5], [3.95, 9.44, 50.72], [2.83, 11.37, 49.38], [3.95, 9.44, 46.21], [2.83, 11.37, 44.86], [2.83, 11.37, 42.08], [3.95, 9.44, 40.73], [2.83, 11.37, 37.57], [3.95, 9.44, 36.22], [3.95, 9.46, 33.43], [2.84, 11.38, 32.06]], "largest_force_eV_per_A": 0.014}, "run_times": ["structure search with the learned potential PET-MAD and D3 (264 atoms): 644 s on 16 vCPUs (AMD EPYC).", "r²SCAN+rVV10 potentials and edges of a bulk crystal in our DFT code, 2 runs (8 atoms): 7 to 8 s each on 16 vCPUs (AMD EPYC, Intel Xeon).", "HSE06 band edges of a bulk crystal in our DFT code, 2 runs (8 atoms): 10 to 14 s each on 16 vCPUs (AMD EPYC, Intel Xeon).", "r²SCAN+rVV10 relaxation of a slab in our DFT code (264 atoms): 739 s on 60 vCPUs (AMD EPYC).", "r²SCAN+rVV10 single point of a slab in our DFT code (264 atoms): 306 s on 60 vCPUs (Intel Xeon).", "r²SCAN+rVV10 relaxation of a slab in our DFT code, 2 runs (120 to 144 atoms): 213 to 410 s each on 16 vCPUs (Intel Xeon).", "r²SCAN+rVV10 single point of a slab in our DFT code, 2 runs (120 to 144 atoms): 250 to 261 s each on 16 vCPUs (Intel Xeon)."]}